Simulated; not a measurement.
{"material": "amorphous Ta₄₅Si₃₅Ti₁₀Y₁₀ oxide", "family": "silicate, aluminate and oxynitride glasses", "design": {"Al": 0, "Mg": 0, "Sr": 0, "La": 0, "Y": 10, "Sc": 0, "Ta": 45, "Ti": 10, "nitrogen": 0}, "nominal_atomic_percent": {"Ta": 14.17, "Si": 11.02, "Ti": 3.15, "Y": 3.15, "O": 68.5}, "method": "One small cell of this glass, which a learned potential quenched from the melt. r²SCAN in the DFT code relaxed the atoms without spin, in a cell whose volume the potential had set, and HSE06 was run on the result. A gap lies between a cell's highest filled and lowest empty levels at Γ, so tail and defect states count. The formation energy is from the elements' crystals and O₂ and N₂ molecules, with no correction. The quench is many orders of magnitude faster than any real melt's, and the glass has no hydrogen or pores, so a deposited film may be denser or lighter. This composition may crystallise or unmix when it is really melted.", "check_against_measurements": "None of these values has been checked against measurements.", "atoms_in_the_cell": {"O": 54, "Si": 9, "Ta": 11, "Ti": 2, "Y": 3}, "shows_crystalline_order": false, "formation_energy_ev_per_atom": -3.027, "r2scan_gap_ev": 3.177, "hse06_gap_ev": 4.411, "relaxation": {"converged": true, "steps": 9, "energy_change_ev": -0.297, "largest_force_left_ev_per_angstrom": 0.054}, "structure_from_the_learned_potential": {"cubic_cell_side_angstrom": 10.587, "positions_angstrom": {"O": [[4.772, 5.801, 5.695], [5.538, 7.701, 1.749], [5.96, 2.53, 8.993], [8.158, 3.47, 7.017], [1.436, 2.676, 7.365], [0.037, 5.131, 7.309], [4.629, 6.722, 9.717], [9.231, 9.667, 4.601], [6.85, 5.776, 0.883], [3.76, 2.005, 10.488], [6.124, 3.34, 4.805], [3.186, 9.808, 2.673], [2.138, 0.321, 8.434], [8.369, 1.889, 3.302], [8.103, 10.401, 9.73], [4.418, 7.86, 7.266], [0.581, 10.205, 6.325], [3.0, 6.144, 1.217], [1.256, 5.835, 9.764], [1.641, 8.378, 8.958], [8.055, 9.255, 2.469], [0.907, 3.769, 3.526], [1.74, 3.818, 0.768], [9.753, 7.578, 8.33], [7.599, 0.919, 5.436], [4.033, 9.29, 9.476], [3.014, 4.052, 5.706], [1.889, 10.276, 0.317], [0.481, 5.97, 1.706], [9.542, 1.254, 7.959], [8.465, 7.843, 0.093], [3.476, 2.875, 3.384], [6.438, 8.291, 8.769], [3.421, 10.056, 5.539], [5.891, 0.812, 2.786], [5.99, 9.327, 4.425], [9.845, 2.195, 5.662], [0.025, 6.938, 4.2], [3.603, 3.859, 8.433], [3.453, 7.624, 4.691], [3.736, 1.832, 6.771], [4.864, 4.216, 0.134], [1.613, 1.341, 2.252], [10.008, 3.289, 9.292], [9.151, 4.09, 2.041], [1.734, 1.55, 4.844], [7.202, 2.56, 1.037], [8.686, 6.824, 2.742], [8.406, 9.463, 7.163], [2.226, 6.611, 6.837], [8.846, 4.546, 4.553], [0.57, 9.364, 2.444], [4.921, 4.92, 2.759], [9.672, 1.757, 0.854]], "Si": [[4.851, 8.032, 8.81], [3.675, 6.94, 6.162], [4.566, 3.086, 9.537], [2.973, 3.226, 7.087], [1.885, 2.449, 3.509], [1.834, 10.295, 1.971], [1.64, 5.407, 0.715], [8.641, 2.565, 1.806], [2.45, 9.674, 9.439]], "Ta": [[8.032, 2.972, 5.168], [4.904, 6.035, 0.922], [10.183, 5.182, 3.223], [9.371, 0.239, 6.352], [0.844, 6.752, 8.208], [9.773, 8.395, 3.328], [2.256, 0.597, 6.427], [8.23, 8.74, 8.995], [7.23, 10.555, 3.683], [4.553, 4.327, 4.502], [10.113, 3.334, 7.453]], "Ti": [[4.161, 9.172, 4.116], [7.418, 7.385, 1.491]], "Y": [[5.031, 2.535, 1.692], [1.082, 2.071, 10.467], [7.98, 1.949, 9.556]]}}, "structure_relaxed_by_dft": {"cubic_cell_side_angstrom": 10.587, "positions_angstrom": {"O": [[4.761, 5.768, 5.683], [5.585, 7.644, 1.728], [5.928, 2.503, 9.003], [8.164, 3.519, 6.999], [1.417, 2.659, 7.326], [0.048, 5.149, 7.301], [4.671, 6.76, 9.738], [9.206, 9.609, 4.619], [6.863, 5.712, 0.846], [3.714, 2.005, 10.449], [6.096, 3.305, 4.822], [3.18, 9.865, 2.738], [2.128, 0.323, 8.464], [8.349, 1.9, 3.287], [8.215, 10.39, 9.777], [4.46, 7.849, 7.278], [0.553, 10.27, 6.364], [2.991, 6.146, 1.173], [1.213, 5.836, 9.763], [1.729, 8.352, 8.957], [8.041, 9.231, 2.479], [0.884, 3.757, 3.533], [1.708, 3.832, 0.755], [9.813, 7.622, 8.356], [7.596, 0.909, 5.417], [4.065, 9.332, 9.482], [2.983, 4.041, 5.674], [1.916, 10.243, 0.347], [0.498, 5.986, 1.733], [9.413, 1.29, 7.911], [8.475, 7.807, 0.099], [3.466, 2.903, 3.347], [6.447, 8.374, 8.803], [3.433, 10.027, 5.663], [5.914, 0.767, 2.728], [5.967, 9.334, 4.437], [9.824, 2.213, 5.643], [0.017, 6.952, 4.2], [3.579, 3.861, 8.406], [3.522, 7.653, 4.71], [3.719, 1.835, 6.778], [4.834, 4.197, 0.13], [1.591, 1.357, 2.236], [10.034, 3.275, 9.263], [9.175, 4.095, 1.998], [1.772, 1.508, 4.808], [7.189, 2.58, 1.028], [8.709, 6.777, 2.762], [8.426, 9.466, 7.203], [2.26, 6.611, 6.831], [8.839, 4.509, 4.526], [0.564, 9.379, 2.455], [4.934, 4.957, 2.795], [9.645, 1.782, 0.83]], "Si": [[4.868, 8.068, 8.826], [3.708, 6.932, 6.182], [4.536, 3.088, 9.516], [2.954, 3.231, 7.058], [1.885, 2.453, 3.509], [1.825, 10.302, 1.994], [1.625, 5.42, 0.712], [8.623, 2.572, 1.799], [2.479, 9.681, 9.456]], "Ta": [[8.053, 2.952, 5.174], [4.904, 6.037, 0.916], [10.155, 5.181, 3.197], [9.331, 0.235, 6.364], [0.86, 6.768, 8.21], [9.765, 8.396, 3.336], [2.25, 0.611, 6.452], [8.251, 8.751, 9.035], [7.225, 10.529, 3.664], [4.56, 4.292, 4.495], [10.106, 3.369, 7.431]], "Ti": [[4.149, 9.228, 4.188], [7.438, 7.269, 1.463]], "Y": [[5.009, 2.489, 1.638], [1.076, 2.088, 10.453], [7.956, 1.972, 9.553]]}}, "run_times": ["a learned potential's quench at 7 K/ps in LAMMPS, 4 melts to a run, 4 runs (397 to 400 atoms): 2,317 to 2,674 s each on 4 vCPUs (Intel Xeon).", "a learned potential's quench of 6 small cells in LAMMPS (79 atoms): 206 s on 4 vCPUs (AMD EPYC).", "r²SCAN relaxation, 6 runs (79 to 83 atoms): 44 to 163 s each on 16 vCPUs (AMD EPYC).", "r²SCAN single point, 6 runs (79 to 83 atoms): 7 to 12 s each on 16 vCPUs (AMD EPYC).", "HSE06 single point, 6 runs (79 to 83 atoms): 17 to 29 s each on 16 vCPUs (AMD EPYC)."]}